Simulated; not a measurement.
{"formula": "La2Au6Ga3", "space_group": "R-3c", "property": "Bader charges", "method": {"name": "r²SCAN, with Bader's analysis of the density", "program": "our DFT code", "known_error": "In our tests on over 100 crystals, our DFT code's and VASP's mean charges of an element differed by 0.01 e in the median, and by about 0.3 e at most, in perchlorates, where our DFT code's match a calculation with all the electrons."}, "notes": ["A Bader charge is not an oxidation state: in a salt it's usually smaller, and in an alloy it also counts how the atoms share the space.", "Our own script averages the atoms' charges, and gives any maximum of the density on a bond between two like atoms of a non-metal or metalloid to those atoms.", "Electrons between the atoms, as in an electride, count as an atom's unless the density has a maximum there.", "The values leave out spin–orbit coupling."], "values": {"mean_charges_e": {"La": 1.71, "Au": -0.79, "Ga": 0.44}, "mean_basin_volumes_Å3": {"La": 21.6, "Au": 23.0, "Ga": 14.3}}, "structure": {"cell": {"a": 8.459, "c": 21.689}, "sites": [["La", "12c", 0, 0, 0.0917], ["Au", "36f", 0.0084, 0.3612, 0.3491], ["Ga", "18e", 0.1881, 0, 0.25]], "relaxed_in": "r²SCAN", "starting_structure": "a guess, made by putting other elements into another crystal's structure, and relaxing or resizing it with learned potentials"}, "ground_state": {"method": "r²SCAN", "program": "our DFT code", "energy_above_hull_meV_per_atom": 6, "magnetic_order": "none"}, "run_times": {"this_property": ["Our DFT code, r²SCAN single point with Bader charges (22 atoms, 6×6×6 k-mesh): 29 s on 16 vCPUs (Intel Xeon)."]}}